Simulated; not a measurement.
{"formula": "Ba2Au6Si3", "space_group": "P-62m", "property": "orbital make-up of the electronic states", "method": {"name": "r²SCAN, with Löwdin's projections of the states", "program": "our DFT code", "known_error": "In our tests on 61 crystals, our DFT code and VASP agreed within 0.05 eV on a centre and 1 point on a share nine times in ten, but another choice of orbitals often changes a share by 10 to 60% of itself, and typically moves a centre by 0.1 eV, or by 0.3 for an early metal's d and 0.7 for a metal's p."}, "notes": ["Our DFT code projects the states on free atoms' orbitals, made orthogonal by Löwdin's method, and our own script averages over energy, so counts and shares are approximate.", "A shell's centre is the mean energy of the middle 80% of its filled states, over all its element's atoms, and its marks are the means around their 10% and 90% points. Its count includes its share of the bonds, so a formally empty shell has one too.", "Energies are from the Fermi level, and states are counted down to −12 eV, or −17 for Ba 5p and Si 3p. A shell may have gaps between its marks, so its centre is a mean and needn't be a level. Weight in a distant band can pull a mark far out, and the centre too.", "Densities of states are of both spins, and are converged to about 5%, except beside narrow peaks and in dips. Those at the Fermi level are averaged over about 0.1 eV, so beside a steep edge they take in its tail.", "The rest of the states lies in shells that aren't named, such as most elements' outer s, or in no orbital, as between the atoms. Most metals' empty p shells aren't projected on, so their neighbours' counts and shares take in part of that weight.", "The empty d shell of Ba is projected on for the shares, and not for the counts.", "The d shell of Ba is wide enough to take in part of the neighbours' states, so its weight at the Fermi level can be too high.", "These states are calculated without spin–orbit coupling, which would split Au 5d and Ba 5p."], "structure": {"cell": {"a": 7.857, "c": 4.573}, "sites": [["Ba", "2c", "1/3", "2/3", 0], ["Au", "3f", 0.2081, 0, 0], ["Au", "3g", 0.6658, 0, 0.5], ["Si", "3g", 0.3332, 0, 0.5]], "relaxed_in": "r²SCAN", "starting_structure": "a guess, made by putting other elements into a known structure and scaling its cell"}, "values": {"filled_shells": {"Ba 5p": {"electrons_per_atom": 6.0, "centre_eV": -13.38, "lower_mark_eV": -13.6, "upper_mark_eV": -11.9}, "Au 5d": {"electrons_per_atom": 9.7, "centre_eV": -4.79, "lower_mark_eV": -6.1, "upper_mark_eV": -3.3}, "Si 3p": {"electrons_per_atom": 3.3, "centre_eV": -3.26, "lower_mark_eV": -6.4, "upper_mark_eV": -0.4}}, "states_at_the_fermi_level_per_eV_per_atom": 0.41, "mean_states_per_eV_per_atom_in_ranges_from_the_fermi_level": {"−1.5 to 0 eV": 0.36, "−0.3 to 0 eV": 0.39, "0 to 0.3 eV": 0.42, "0 to 1.5 eV": 0.36}, "shares_at_the_fermi_level_percent": {"Si 3p": 42, "Ba 5d": 18, "Au 5d": 14, "the rest": 27}, "states_at_the_fermi_level_per_eV_per_atom_of_its_element": {"Ba 5d": 0.41, "Au 5d": 0.1, "Si 3p": 0.62}}, "ground_state": {"method": "r²SCAN", "program": "our DFT code", "energy_above_hull_meV_per_atom": 76, "magnetic_order": "none"}, "notes_on_the_results": {"notes": ["Within 1.5 eV of the Fermi level the density of states, per eV and atom and averaged over about 0.1 eV, is highest (0.46) at −0.60 eV. Within 1.5 eV of the Fermi level it is lowest (0.28) at −1.30 eV."]}, "run_times": {"this_property": ["Our DFT code, r²SCAN single point with density of states, 2 runs (11 atoms, 200 k-points, 1,400-point k-mesh for the density of states): 30 to 35 s each on 16 vCPUs (AMD EPYC).", "Of these, the runs added for the analysis of the shells (methods run: r²SCAN) used 8.0 vCPU-minutes.", "Of these, the runs added for the analysis of the Fermi level (methods run: r²SCAN) used 9.3 vCPU-minutes.", "A calculation may also rest on runs that weren't added for it."]}}